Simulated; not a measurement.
{"formula": "Ta5Mo4", "space_group": "P-3m1", "property": "plasma frequency and Fermi velocity", "method": {"name": "r²SCAN", "program": "The DFT code and BoltzTraP2 26.3.1", "known_error": "In our tests on 28 metals, its plasma frequencies missed the measured ones by 13% in the median and were mostly too high, most of all in the magnets Fe and FeSn, at 1.7 and 2.6 times the measured."}, "notes": ["BoltzTraP2 interpolated the bands from 3178 irreducible k-points. The sums over the Fermi surface are at 300 K, without spin–orbit coupling. The plasma frequency is Drude's, unscreened. All electrons are taken to have one mean free path λ, which isn't calculated. Correlations that make electrons heavier are left out."], "caution": "The crystal's structure or ground state is in some doubt; see the notes after the results.", "structure": {"cell": {"a": 4.563, "c": 8.38}, "sites": [["Ta", "1a", 0, 0, 0], ["Ta", "2d", "1/3", "2/3", 0.2181], ["Ta", "2d", "1/3", "2/3", 0.5662], ["Mo", "2c", 0, 0, 0.3379], ["Mo", "2d", "1/3", "2/3", 0.889]], "relaxed_in": "r²SCAN", "starting_structure": "a guess, made by putting other elements into another crystal's structure, and relaxing or resizing it with learned potentials"}, "values": {"plasma_frequency_eV": 6.34, "rms_fermi_velocity_1e5_m_per_s": 5.77, "resistivity_times_mean_free_path_1e-16_ohm_m2": 7.83, "lowest_plasma_frequency_eV": 5.81, "highest_plasma_frequency_eV": 6.59, "resistivity_times_mean_free_path_along_best_axis_1e-16_ohm_m2": 7.37, "resistivity_times_mean_free_path_along_worst_axis_1e-16_ohm_m2": 8.97}, "ground_state": {"method": "r²SCAN", "program": "dft", "energy_above_hull_meV_per_atom": 1, "magnetic_order": "none"}, "notes_on_the_results": {"notes": ["The plasma frequency is 6.59 eV in the ab plane and 5.81 along c, with a root mean square of 6.34. On their own k-mesh, these sums have 0.78 states per eV and atom at the Fermi level.", "The resistivity times λ is 7.37 × 10⁻¹⁶ Ω m² in the ab plane and 8.97 along c, with a harmonic mean of 7.83.", "The remaining notes are on the crystal's structure and ground state.", "Learned potentials relaxed some other structures of this formula and put them higher, and DFT didn't calculate them, so one may still be lower."]}, "run_times": {"this_property": ["r²SCAN single point with band energies (9 atoms, 375 k-points, bands at 69 k-points): 10 s on 4 vCPUs (AMD EPYC).", "r²SCAN single point with band energies, 10 runs (9 atoms, 375 k-points): from 11 s (bands at 192 k-points) to 32 s (bands at 1,060 k-points) on 16 vCPUs (AMD EPYC), summing to 2.8 min.", "BoltzTraP2, band interpolation and Boltzmann transport, 4 runs (9 atoms, 7 bands): from 5 s (69 irreducible k-points) to 13 s (1,106 irreducible k-points) on 4 vCPUs (AMD EPYC), summing to 30 s.", "BoltzTraP2, band interpolation and Boltzmann transport (9 atoms, 7 bands, 3,178 irreducible k-points): 51 s on 32 vCPUs (AMD EPYC).", "Together these used 75 vCPU-minutes."]}}